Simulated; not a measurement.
{"material": "Pm-3m PrHg(110) on F-43m GaAs(110)", "family": "metals on semiconductors and insulators", "design": {"substrate": "GaAs", "film": "PrHg", "fit": 1}, "method": "One abrupt interface between two stoichiometric slabs in vacuum, at 0 K, with the film strained to the substrate. Indices are on the axes of each space group's standard setting. Each crystal was relaxed beforehand in r²SCAN+rVV10 in VASP. The learned potential PET-MAD ranked its faces and endings, and with D3 chose the arrangement, and but for magnetic metals and some other magnets set the film's thinning and inner displacements and each slab's far face, which DFT holds as they are. r²SCAN+rVV10 in our DFT code (PAW, 480 eV, dipole correction) relaxed up to 6 Å on each side of the interface, and the same atoms of each slab alone, for up to three pairs of endings. The values are those of the pair with the highest work of separation less the cost of its two cuts, which is the potential's less what the bare slabs gain in DFT. Band edges are those of the unstrained bulk crystals in HSE06, plus any spin–orbit shift from r²SCAN in VASP, lined up by the atoms' potentials in each slab's middle, and followed to the interface along any field there.", "check_against_measurements": {"summary": "The barriers were compared with published measurements on 249 pairs, whatever face was measured and with a pair's two barriers related by its measured gap, and were 0.45 eV off for electrons and 0.53 for holes (root mean square), with the largest misses on wide gaps. Their differences between two substrates under one metal beat predicting none, though for electrons only narrowly without the gaps of over 5 eV, but those between two metals on one substrate didn't: they were 0.44 eV off against 0.38, though 70% of those measured at 0.2 eV or more had the right sign. The works were compared with those of 62 pairs, mostly from liquid drops on ceramics or glass and then raised by 28% (the median by which the solid metals' calculated surface energies exceed their liquids' measured surface tensions), and were 0.76 J/m² too high on average, most of all on nitrides, SiC and diamond, and their differences were worse than predicting none (1.04 against 0.54 J/m²). The dipole is unchecked. Where two metals' barriers were calculated to differ by 0.65 eV or more, the measured difference was typically a third of that, so a ranking of metals is the calculation's, and may not hold in real contacts. The 25 electron barriers that were calculated at 0.6 eV or less, with 1.5 eV or more for holes, were 0.5 eV too low on average. About a fifth of the library was added after this comparison: most of its magnets, ordered alloys and semimetals, every crystal of over 24 atoms, and those with Pr, Nd or a noble gas. Eleven electron barriers with those metals, seven of them Cr's, were then 0.77 eV off, or 0.43 without Cr on BN, which was 2.2 eV too low. Three more were stopped unfinished.", "properties": {"electron barrier": {"bar": "missed, with an error in a change of substrate of 0.63 eV, against a bar of 0.40 and 1.31 for predicting no change", "least_change_taken_as_resolved": "0.65 eV"}, "hole barrier": {"bar": "missed, with an error in a change of substrate of 0.80 eV, against a bar of 0.40 and 1.71 for predicting no change", "least_change_taken_as_resolved": "0.8 eV"}}, "failed": {"a barrier's change between two metals on one substrate": "an error of 0.44 eV, against a bar of 0.40 and 0.38 for predicting no change", "work of separation": "an error in a change of 1.04 J/m², against a bar of 0.45 and 0.54 for predicting no change"}}, "known_limit": "Against measurements of liquid metals on crystals with a gap, this method's works of separation did worse than predicting no change. They are those of ideal, clean faces, and can be many times the measured ones, above all on diamond, SiC and nitrides. Our DFT code often warns that a k-mesh, which is shifted off Γ, lacks the crystal's symmetry. For 107 bulk crystals with that warning, the HSE06 gaps were within 0.1 eV of VASP's. Its effect on the slabs is untested.", "warnings": ["The 4f electrons of Pr are held in the core, as for a trivalent atom, by pslibrary's PAW files with an added f projector that was set by agreement with VASP.", "Nothing tests how far the two crystals would react in time, or whether this interface could be grown. Other faces, endings or oxygen contents can give very different values."], "substrate": {"formula": "GaAs", "space_group": "F-43m", "lattice_lengths_A": [5.65, 5.65, 5.65], "face": "(110)", "cells_in_the_ending": 1, "outer_planes_before_relaxing": "GaAs, GaAs at 2.0 Å", "on_the_relaxed_bare_face": "each element's outermost atom lies at a depth of 0.0 Å for As and 0.7 Å for Ga", "hse06_gap_eV": 1.31, "r2scan_rvv10_gap_without_spin_orbit_coupling_eV": 1.02, "spin_orbit_coupling_included": true, "bare_ionisation_energy_eV": 5.17, "bare_electron_affinity_eV": 3.86}, "film": {"formula": "PrHg", "space_group": "Pm-3m", "lattice_lengths_A": [3.825, 3.825, 3.825], "face": "(110)", "cells_in_the_ending": 1, "outer_planes_before_relaxing": "PrHg, PrHg at 2.7 Å", "on_the_relaxed_bare_face": "each element's outermost atom lies at a depth of 0.0 Å for Pr and 0.0 Å for Hg", "note": "The lattice lengths are the unstrained crystal's, and the bare levels the strained film's.", "bare_work_function_eV": 3.3}, "fit": "1 cell of PrHg(110) on 1 of GaAs(110), with [001] along [1-10], in 22.6 Å² and 34 atoms; the film is strained by +4.4% and +4.4% in the plane and −4.5% along its normal", "values": {"electron_barrier_eV": 0.63, "hole_barrier_eV": 0.68, "work_of_separation_J_per_m2": 1.87, "shortest_distance_across_A": 2.98, "interface_dipole_eV": -1.19}, "standard_errors": {}, "definitions": {"electron_barrier_eV": "The substrate's conduction edge less the Fermi level.", "hole_barrier_eV": "The Fermi level less the substrate's valence edge.", "work_of_separation_J_per_m2": "The energy to part the interface into two relaxed slabs, with the film still strained.", "shortest_distance_across_A": "The shortest distance between an atom of the substrate and one of the film.", "interface_dipole_eV": "How far joining raises the film's levels against the substrate's, from where a common vacuum level puts them."}, "search": ["the learned potential PET-MAD, with D3's dispersion, relaxed 32 placings, and has a work of separation of 1.82 J/m² for this one", "GaAs ends, before relaxing and in one cell of its face, in GaAs, GaAs at 2.0 Å", "PrHg ends, before relaxing and in one cell of its face, in PrHg, PrHg at 2.7 Å", "the potential has no spin, and was given La in place of Pr"], "other_endings": [], "bonding": "shortest distance across 2.98 Å (Hg–Ga, the film's atom first); contacts within 1.17 times their covalent radii and 0.7 Å of both atoms' shortest: Pr–As 8.9 per nm² at 3.03 Å, Pr–Ga 8.9 per nm² at 3.30–3.42 Å", "structure": {"cell_A": [[3.995, 0.0, 0.0], [0.0, 5.65, 0.0], [0.0, 0.0, 50.4]], "symbols": "Ga As Ga As Ga As Ga As Ga As Ga As Ga As Ga As Ga As Ga As Ga As Ga As Pr Hg Pr Hg Pr Hg Pr Hg Pr Hg", "substrate_atoms": 24, "positions_from_the_learned_potential_A": [[1.99, 2.42, 8.37], [3.99, 1.23, 7.7], [3.99, 0.01, 9.85], [1.99, 4.25, 9.95], [2.0, 2.81, 11.95], [3.99, 1.39, 11.92], [0.0, 0.0, 13.93], [2.0, 4.24, 13.93], [2.0, 2.82, 15.93], [0.0, 1.41, 15.93], [0.0, 0.0, 17.93], [2.0, 4.24, 17.93], [2.0, 2.82, 19.92], [0.0, 1.41, 19.92], [0.0, 0.0, 21.92], [2.0, 4.24, 21.92], [2.0, 2.82, 23.92], [0.0, 1.41, 23.92], [3.99, 0.0, 25.92], [2.0, 4.25, 25.9], [2.0, 2.82, 27.85], [0.0, 1.41, 27.96], [0.0, 0.16, 30.1], [2.0, 4.17, 29.88], [0.01, 3.12, 42.68], [2.01, 0.3, 42.7], [0.02, 0.31, 40.08], [2.0, 3.13, 40.14], [0.01, 3.13, 37.43], [2.01, 0.3, 37.43], [0.01, 0.38, 34.84], [2.01, 3.32, 34.67], [0.0, 3.1, 31.87], [2.01, 0.44, 32.34]], "relaxed_positions_A": [[1.99, 2.42, 8.37], [3.99, 1.23, 7.7], [3.99, 0.01, 9.85], [1.99, 4.25, 9.95], [2.0, 2.81, 11.95], [3.99, 1.39, 11.92], [0.0, 0.0, 13.93], [2.0, 4.24, 13.93], [2.0, 2.82, 15.93], [0.0, 1.41, 15.93], [0.0, 0.0, 17.93], [2.0, 4.24, 17.93], [2.0, 2.82, 19.92], [0.0, 1.41, 19.92], [0.0, 0.0, 21.92], [2.0, 4.24, 21.92], [2.0, 2.82, 23.92], [0.0, 1.41, 23.92], [4.0, -0.0, 25.93], [2.0, 4.24, 25.9], [2.0, 2.84, 27.89], [0.0, 1.42, 27.93], [0.0, 0.23, 30.1], [2.0, 4.21, 29.91], [0.0, 3.15, 42.49], [2.0, 0.32, 42.51], [0.02, 0.33, 39.89], [2.0, 3.15, 39.94], [0.0, 3.15, 37.24], [2.0, 0.33, 37.24], [0.0, 0.49, 34.73], [2.0, 3.44, 34.62], [0.0, 3.13, 31.92], [2.0, 0.51, 32.29]], "largest_force_eV_per_A": 0.026}, "run_times": ["structure search with the learned potential PET-MAD and D3 (34 atoms): 103 s on 16 vCPUs (AMD EPYC).", "r²SCAN+rVV10 potentials and edges of a bulk crystal in our DFT code (2 atoms): 9 s on 16 vCPUs (Intel Xeon).", "HSE06 band edges of a bulk crystal in our DFT code (2 atoms): 11 s on 16 vCPUs (Intel Xeon).", "r²SCAN+rVV10 relaxation of a slab in our DFT code, 3 runs (10 to 34 atoms): 28 to 104 s each on 16 vCPUs (Intel Xeon).", "r²SCAN+rVV10 single point of a slab in our DFT code, 3 runs (10 to 34 atoms): 21 to 81 s each on 16 vCPUs (Intel Xeon)."]}